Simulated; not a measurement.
{"formula": "Ba2Mo3As3", "space_group": "P-6m2", "property": "plasma frequency and Fermi velocity", "method": {"name": "r²SCAN", "program": "The DFT code and BoltzTraP2 26.3.1", "known_error": "In our tests on 28 metals, its plasma frequencies missed the measured ones by 13% in the median and were mostly too high, most of all in the magnets Fe and FeSn, at 1.7 and 2.6 times the measured."}, "notes": ["BoltzTraP2 interpolated the bands from 315 irreducible k-points. The sums over the Fermi surface are at 300 K, without spin–orbit coupling. The plasma frequency is Drude's, unscreened. All electrons are taken to have one mean free path λ, which isn't calculated. Correlations that make electrons heavier are left out."], "structure": {"cell": {"a": 9.979, "c": 4.508}, "sites": [["Ba", "1a", 0, 0, 0], ["Ba", "3k", 0.2051, 0.7949, 0.5], ["Mo", "3j", 0.7571, 0.2429, 0], ["Mo", "3k", 0.5783, 0.4217, 0.5], ["As", "3j", 0.4877, 0.5123, 0], ["As", "3k", 0.8476, 0.1524, 0.5]], "relaxed_in": "r²SCAN", "starting_structure": "a guess, made by putting other elements into another crystal's structure, and relaxing or resizing it with learned potentials"}, "values": {"plasma_frequency_eV": 1.73, "rms_fermi_velocity_1e5_m_per_s": 4.84, "resistivity_times_mean_free_path_1e-16_ohm_m2": 82.0, "lowest_plasma_frequency_eV": 0.92, "highest_plasma_frequency_eV": 2.71, "resistivity_times_mean_free_path_along_best_axis_1e-16_ohm_m2": 35.7, "resistivity_times_mean_free_path_along_worst_axis_1e-16_ohm_m2": 233}, "ground_state": {"method": "r²SCAN", "program": "dft", "energy_above_hull_meV_per_atom": 0, "magnetic_order": "none"}, "notes_on_the_results": {"notes": ["The plasma frequency is 0.92 eV in the ab plane and 2.71 along c, with a root mean square of 1.73. On their own k-mesh, these sums have 0.12 states per eV and atom at the Fermi level.", "The resistivity times λ is 233 × 10⁻¹⁶ Ω m² in the ab plane and 35.7 along c, with a harmonic mean of 82.0."]}, "run_times": {"this_property": ["r²SCAN single point with band energies, 7 runs (16 atoms, 144 k-points): from 13 s (bands at 30 k-points) to 94 s (bands at 320 k-points) on 16 vCPUs, summing to 5.7 min.", "BoltzTraP2, band interpolation and Boltzmann transport, 4 runs (16 atoms): from 2 s (4 bands, 64 irreducible k-points) to 3 s (4 bands, 30 irreducible k-points) on 4 vCPUs (AMD EPYC), summing to 9 s.", "Together these used 91 vCPU-minutes."]}}